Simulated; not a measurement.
{"property": "nucleation of a metal on a surface: a small cluster, flat against heaped", "metal": "Pt", "atoms": 5, "substrate": "Mo(110)", "series": ["Pt clusters on Mo(110), by the number of atoms", "Clusters of 5 atoms on Mo(110), by the metal", "Clusters of 5 Pt atoms, by the substrate"], "slab": "The slab was cut from the bulk crystal, and its lowest 48 atoms are held. Its cell has 96 atoms.", "method": "Plane-wave PAW DFT, with a dipole correction, a 3×3 k-mesh and 0.15 eV of Gaussian smearing, from which the energies are extrapolated to none. r²SCAN+rVV10 (cutoff 570 eV) chose the structures. RPBE (420 eV) and PBEsol (420 eV) relaxed those again wherever they give a value, with no wider search. Each of these has its own lattice constant. In the DFT code each final energy had a search for lower electronic states with collinear spins, which doesn't try every magnetic order. There is no spin–orbit, zero-point or thermal term, and no vibrations were calculated. The free atom is in each method's lowest state, which needn't be the real atom's.", "search": "The learned potentials PET-MAD-S v1.6.0 and PET-OMat-S v1.0.0 (with D3) relaxed 200 random, grown and altered starts, and any that split or came within 4.3 Å of its periodic image was dropped. r²SCAN+rVV10 at 450 eV on a 2×2 k-mesh shifted off Γ began to relax 13 of their low structures, and went on with 4, of which 3 had the full settings. A potential also chose some of the relaxations' steps, but every structure here ends on DFT's own forces (at most 0.06 eV/Å, or 0.08 in the other relaxed methods).", "definitions": "A cluster is heaped if an atom sits on top of others, or stands over 1.2 Å above one and clearly further from the slab, so an upright one counts. Any other is called flat, and can be tilted, puckered or even three-dimensional. Either may be a saddle. One under which a bond of the slab has parted counts apart, as reacted. Reactions, alloying and defects weren't searched for. But for their difference, the energies are of the lower of flat and heaped, and a positive binding is a gain.", "known_errors": "This method missed our own marks against measurements. In r²SCAN+rVV10, dimers' binding on metals had a median error of 47% (0.09 eV; always guessing the measured median gives 34%), too strong in 6 of 14, with the right sign in 10 of 11 changes over 0.1 eV. Lone atoms' binding, nearly all on metals, had a median error of 26% (0.53 eV; always guessing the measured median gives 15%), too strong in 21 of 26, with the right sign in 48 of 62 changes over 0.1 eV. Whether the flat cluster of six is the lower gave the observed wetting in 50 of 59 pairs, and wrongly said 'wets' in 9 and 'does not wet' in 0, while guessing that metals alone are wetted gets 50. No nitride, silica or passivated face was among these. A search of twice the effort from another seed, on 25 random pairs of this sort, ended over 0.1 eV lower for 8 of 129 structures and as much higher for 1 (by at most 1.2 eV, or 11% of that one's binding against free atoms). It found 6 forms that the first hadn't, and missed 3. With a denser mesh (and a metal one layer thicker) or a wider sheet, the binding per atom of 12 clusters of four against free atoms moved by at most 0.09 eV (2%). Heaped less flat moved by at most 0.11 eV (10% of its mean size), but for one case whose new search missed the lowest heap, by 2.0 eV.", "doubts": ["Some of these results are doubtful; see the notes after them."], "energies_eV": {"heaped less flat, for the whole cluster (positive if flat is lower)": {"r²SCAN+rVV10": 2.36, "RPBE": 2.21, "PBEsol": 2.24}, "binding per atom, against lone adatoms": {"r²SCAN+rVV10": 0.18, "RPBE": 0.08, "PBEsol": 0.22}, "binding of the last atom, against a lone adatom": {"r²SCAN+rVV10": 0.32, "RPBE": 0.19, "PBEsol": 0.36}, "energy per atom over the bulk metal": {"r²SCAN+rVV10": -0.74, "RPBE": -0.94, "PBEsol": -0.7}, "binding per atom, against free atoms": {"r²SCAN+rVV10": 6.85, "RPBE": 5.77, "PBEsol": 7.11}, "binding against two clusters, of 3 and 2 atoms": {"r²SCAN+rVV10": 0.53, "RPBE": 0.36, "PBEsol": 0.56}}, "agreement_on_the_sign": {"heaped less flat, for the whole cluster (positive if flat is lower)": "all 3 methods agree", "binding per atom, against lone adatoms": "all 3 methods agree"}, "structures_in_r²SCAN+rVV10": {"surface_cell_ang": [[10.89, -7.7], [7.26, 10.27]], "flat": {"shape": "a line", "raised_atoms": 0, "distances_between_neighbours_ang": [2.7, 2.7, 2.74, 2.75], "each_atom's_nearest_in_the_slab_ang": ["Mo 2.51, Mo 2.55, Mo 2.81, Mo 2.86", "Mo 2.56, Mo 2.57, Mo 2.84, Mo 2.87", "Mo 2.55, Mo 2.55, Mo 2.86, Mo 2.89", "Mo 2.55, Mo 2.57, Mo 2.83, Mo 2.89", "Mo 2.52, Mo 2.55, Mo 2.79, Mo 2.87"], "heights_over_the_clean_slab's_highest_atom_but_H_ang": [1.9, 1.96, 1.95, 1.96, 1.9], "largest_move_of_a_slab_atom_but_H_ang": 0.2, "bader_charge_e": -3.56, "atoms'_Hirshfeld_moments_muB": [0.0, 0.0, 0.0, 0.0, 0.0], "moment_of_the_cell_muB": 0.0, "work_function_eV": 4.64, "binding_within_the_cluster_lifted_off_and_frozen_eV": 8.92, "binding_of_that_frozen_cluster_to_the_slab_eV": 25.34, "distance_to_its_periodic_image_ang": 7.6, "atoms_from_its_middle_ang": ["Pt 5.44 0.08 -0.03", "Pt 2.70 0.02 0.03", "Pt 0.00 0.00 0.02", "Pt -2.70 -0.01 0.02", "Pt -5.45 -0.08 -0.03"], "nearest_slab_atoms_ang": ["Mo 6.46 1.40 -1.91", "Mo -6.48 -1.39 -1.92", "Mo -4.41 1.38 -1.84", "Mo 4.39 -1.37 -1.84", "Mo 1.06 1.38 -1.85", "Mo -1.69 1.40 -1.85", "Mo -1.08 -1.37 -1.85", "Mo 1.67 -1.38 -1.85", "Mo 3.76 1.39 -1.87", "Mo -3.78 -1.37 -1.87", "Mo 7.19 -1.25 -1.86", "Mo -7.21 1.26 -1.86"]}, "heaped": {"shape": "three-dimensional", "raised_atoms": 1, "distances_between_neighbours_ang": [2.59, 2.59, 2.79, 2.81, 2.81, 2.81, 2.81, 2.81], "each_atom's_nearest_in_the_slab_ang": ["Mo 3.72", "Mo 2.55, Mo 2.55, Mo 2.86, Mo 2.88", "Mo 2.46, Mo 2.60", "Mo 2.55, Mo 2.55, Mo 2.84, Mo 2.89", "Mo 2.46, Mo 2.60"], "heights_over_the_clean_slab's_highest_atom_but_H_ang": [3.77, 1.97, 1.92, 1.98, 1.92], "largest_move_of_a_slab_atom_but_H_ang": 0.18, "bader_charge_e": -2.84, "atoms'_Hirshfeld_moments_muB": [0.0, 0.0, 0.0, 0.0, 0.0], "moment_of_the_cell_muB": 0.0, "work_function_eV": 4.81, "binding_within_the_cluster_lifted_off_and_frozen_eV": 13.86, "binding_of_that_frozen_cluster_to_the_slab_eV": 18.04, "distance_to_its_periodic_image_ang": 9.0, "atoms_from_its_middle_ang": ["Pt -0.01 0.01 1.46", "Pt -1.75 1.24 -0.34", "Pt 1.05 1.48 -0.39", "Pt 1.76 -1.24 -0.34", "Pt -1.04 -1.48 -0.39"], "nearest_slab_atoms_ang": ["Mo 1.91 2.72 -2.33", "Mo -1.92 -2.71 -2.33", "Mo -0.82 2.68 -2.22", "Mo -2.80 -0.12 -2.22", "Mo 2.79 0.13 -2.22", "Mo 0.80 -2.67 -2.22", "Mo -0.01 0.01 -2.26", "Mo 3.51 -2.48 -2.19", "Mo -3.53 2.49 -2.20"]}}, "lone_adatom": {"binding_against_the_free_atom_eV": {"r²SCAN+rVV10": 6.67, "RPBE": 5.69, "PBEsol": 6.9}, "in_r²SCAN+rVV10": {"each_atom's_nearest_in_the_slab_ang": ["Mo 2.51, Mo 2.51, Mo 2.87, Mo 2.87"], "heights_over_the_clean_slab's_highest_atom_but_H_ang": [1.89], "largest_move_of_a_slab_atom_but_H_ang": 0.11, "bader_charge_e": -0.81, "atoms'_Hirshfeld_moments_muB": [0.0], "moment_of_the_cell_muB": 0.0, "work_function_eV": 4.67}}, "free_atom's_unpaired_electrons": {"r²SCAN+rVV10": 2.0, "RPBE": 2.0, "PBEsol": 2.0}, "bulk_metal_cohesive_energy_eV": {"r²SCAN+rVV10": 6.11, "RPBE": 4.83, "PBEsol": 6.41}, "clean_slab_in_r²SCAN+rVV10": {"work_function_eV": 4.75}, "other_runs": "Those of the lone adatom, the clean slab and the other references are in this pair's record of two atoms, and each smaller cluster's in its own.", "notes_on_the_results": {"doubts": ["The program questioned the state or energy of the free atom in PBEsol (fractionally_occupied_shell)."]}, "run_times": ["search for a cluster's structures on the learned potential PET-MAD-S v1.6.0 (101 atoms): 410 s on 8 vCPUs (Intel Xeon).", "search for a cluster's structures on the learned potential PET-OMat-S v1.0.0 (101 atoms): 392 s on 8 vCPUs (AMD EPYC).", "r²SCAN+rVV10 points of a first look at a cluster (first steps chosen on PET-MAD-S v1.6.0, corrected to them), in the DFT code, 7 runs (101 atoms): 146 to 441 s each on 8 vCPUs (AMD EPYC, AMD EPYC 9755).", "r²SCAN+rVV10 points of a first look at a cluster (first steps chosen on PET-OMat-S v1.0.0, corrected to them), in the DFT code, 6 runs (101 atoms): 146 to 374 s each on 8 vCPUs (AMD EPYC, AMD EPYC 9755).", "r²SCAN+rVV10 points that relax a cluster (first steps chosen on PET-OMat-S v1.0.0, corrected to them), in the DFT code, 2 runs (101 atoms): 225 to 397 s each on 8 vCPUs (AMD EPYC, AMD EPYC 9755).", "r²SCAN+rVV10 points that relax a cluster (first steps chosen on PET-MAD-S v1.6.0, corrected to them), in the DFT code (101 atoms): 587 s on 8 vCPUs (AMD EPYC 9755).", "r²SCAN+rVV10 points that relax a cluster, with the search for lower states (first steps chosen on PET-OMat-S v1.0.0, corrected to them), in the DFT code, 2 runs (101 atoms): 1,798 to 2,093 s each on 32 vCPUs (AMD EPYC 9755).", "r²SCAN+rVV10 points that relax a cluster, with the search for lower states (first steps chosen on PET-MAD-S v1.6.0, corrected to them), in the DFT code (101 atoms): 945 s on 32 vCPUs (AMD EPYC).", "RPBE points that relax a cluster, with the search for lower states (first steps chosen on PET-OMat-S v1.0.0, corrected to them), in the DFT code, 2 runs (101 atoms): 249 to 441 s each on 32 vCPUs (AMD EPYC, AMD EPYC 9755).", "PBEsol points that relax a cluster, with the search for lower states (first steps chosen on PET-OMat-S v1.0.0, corrected to them), in the DFT code, 2 runs (101 atoms): 252 to 263 s each on 32 vCPUs (AMD EPYC, Intel Xeon).", "r²SCAN+rVV10 single points of a cluster lifted off its slab, with the search for lower states, in the DFT code, 2 runs (5 atoms): 467 to 2,442 s each on 8 vCPUs (AMD EPYC 9755)."]}